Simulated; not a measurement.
{"series": "The size of Pt on a site of Ge in crystals with a gap, at the charge 0", "what_changes": "the host", "about": "These values are gathered from the members' own records, and the series may have further members that aren't given here. A pair of members is compared in the methods that have both. The methods disagree on it if two put it in opposite orders, each by more than any stated margin, and it's otherwise too close to tell if one is within that margin. Signs are counted likewise. A percentage is null where the mean size is within the margin. Agreement between methods doesn't show that they're right.", "quantities": [{"quantity": "the relaxation volume, in Å³", "methods_and_checks": ["Plane-wave PAW DFT, from supercells' stresses, with each method on its own lattice. Against measurements, and as a share of their mean size, HSE06 missed the volumes of 12 dopants in Si, Ge, GaAs and diamond by 20% on average, the pressure shifts of 16 levels in Si, Ge, GaAs and InP by 19%, and the traceless dipoles of 6 defects in Si and diamond by 26%, with every clear sign right. Most of those levels' shifts are largely the band's own. No other host was checked, and so no oxide or nitride."], "members": [{"member": "germanium", "note": "This volume may depend on the supercell."}, {"member": "rutile GeO2", "HSE06": 4.6, "DD-r²SCAN": 4.8, "r²SCAN": 5.1}]}]}